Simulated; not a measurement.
{"formula": "Fr2Cu2VTe4", "space_group": "C222", "property": "band gap", "method": {"name": "HSE06, without phonons or spin–orbit coupling", "program": "dft", "known_error": "In our tests HSE06 and r²SCAN disagreed on which magnets are half-metals, as on Co₂MnSi and Co₂FeSi, and we have no test of one spin's gap against measurement."}, "notes": ["HSE06 exaggerates a metal's splitting of the spins, and can make a half-metal of one that really has no such gap, or no moments.", "The calculation keeps the crystal's symmetry, so it could miss a gap that needs orbitals or charges to order, or atoms to pair.", "The remaining notes are on the crystal's structure and ground state.", "Nearly all the compounds of Fr from which the hull is built are copies of like elements' compounds, so a missing competing phase is likelier than usual.", "r²SCAN+rVV10 can give a metal moments that are too large, or that the real one lacks, and can choose the wrong order."], "caution": "The crystal's structure or ground state is in some doubt; see the notes after the results.", "structure": {"cell": {"a": 6.201, "b": 15.248, "c": 6.2}, "sites": [["Fr", "4k", 0.25, 0.25, 0.2549], ["Cu", "2a", 0, 0, 0], ["Cu", "2c", 0.5, 0, 0.5], ["V", "2b", 0, 0.5, 0], ["Te", "8l", 0.247, 0.4076, 0.7538]], "relaxed_in": "r²SCAN+rVV10", "starting_structure": "a guess, made by putting other elements into another crystal's structure, with its cell estimated from like compounds, by learned potentials and a fit to DFT's volumes"}, "values": {"band_gap_eV": 0.0, "gap_of_one_spin_eV": 2.07}, "ground_state": {"method": "r²SCAN+rVV10", "program": "dft", "energy_above_hull_meV_per_atom": 0, "band_gap_eV": 0.0, "band_gap_with_spin_orbit_eV": 0.0, "magnetic_order": "ferromagnetic", "kind_of_order_is_decided_in_this_method": false}, "notes_on_the_results": {"notes": ["It is a half-metal in HSE06: the minority spin has a gap of 2.07 eV, with the Fermi level about 0.4 eV above the gap's lower edge.", "In r²SCAN+rVV10 it is a half-metal too.", "The remaining notes are on the crystal's structure and ground state.", "The magnetic order is undecided, since the lowest states are too close to rank with confidence."]}, "run_times": {"this_property": ["HSE06 single point with band energies, 2 runs (9 atoms, 36 k-points, bands at 4 k-points, spin-polarised): 40 s each on 32 vCPUs (Intel Xeon).", "PBEsol+U single point, 4 runs (9 atoms, 15 k-points, spin-polarised): 33 to 46 s each on 4 vCPUs (Intel Xeon), summing to 2.8 min.", "PBEsol+U search for the lowest filling of the orbitals (9 atoms, 15 k-points, spin-polarised, light settings): 2.1 min on 4 vCPUs (Intel Xeon).", "Together these used 62 vCPU-minutes."]}}